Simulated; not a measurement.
{"formula": "Tc3Te4Cl", "space_group": "P-1", "property": "orbital make-up of the electronic states", "method": {"name": "r²SCAN+rVV10, with Löwdin's projections of the states", "program": "our DFT code", "known_error": "In our tests on 61 crystals, our DFT code and VASP agreed within 0.05 eV on a centre and 1 point on a share nine times in ten, but another choice of orbitals often changes a share by 10 to 60% of itself, and typically moves a centre by 0.1 eV, or by 0.3 for an early metal's d and 0.7 for a metal's p."}, "notes": ["Our DFT code projects the states on free atoms' orbitals, made orthogonal by Löwdin's method, and our own script averages over energy, so counts and shares are approximate.", "A shell's centre is the mean energy of the middle 80% of its filled states, over all its element's atoms, and its marks are the means around their 10% and 90% points. Its count includes its share of the bonds, so a formally empty shell has one too.", "Energies are from the valence-band top, and states are counted down to −12 eV, or −17 for Te 5s, Te 5p and Cl 3p. A shell may have gaps between its marks, so its centre is a mean and needn't be a level. Weight in a distant band can pull a mark far out, and the centre too.", "The shares of the highest filled and the lowest empty state are means over any states that are degenerate with them. Those within 0.3 eV can differ, since a flatter band nearby can outweigh that state.", "The rest of the states lies in shells that aren't named, such as most elements' outer s, or in no orbital, as between the atoms. Most metals' empty p shells aren't projected on, so their neighbours' counts and shares take in part of that weight.", "These states are calculated without spin–orbit coupling, which would split Te 5p, and could mix or swap the make-up of the band edges.", "The remaining notes are on the crystal's structure and ground state.", "The ground state's two gaps alone don't show whether spin–orbit coupling has inverted the bands.", "With spin–orbit coupling a gap in r²SCAN+rVV10 is usually too narrow, unless the bands are inverted, so it needn't be nearer the real one than the gap without."], "caution": "The crystal's structure or ground state is in some doubt; see the notes after the results.", "structure": {"cell": {"a": 6.998, "b": 7.023, "c": 9.086, "alpha": 75.72, "beta": 67.48, "gamma": 85.81}, "sites": [["Tc", "2i", 0.1095, 0.2568, 0.4635], ["Tc", "2i", 0.1675, 0.6307, 0.2815], ["Tc", "2i", 0.2084, 0.5359, 0.5728], ["Te", "2i", 0.0745, 0.3443, 0.1708], ["Te", "2i", 0.1561, 0.1643, 0.7513], ["Te", "2i", 0.2855, 0.9061, 0.3908], ["Te", "2i", 0.4933, 0.4175, 0.3057], ["Cl", "2i", 0.3732, 0.7966, 0.0052]], "relaxed_in": "r²SCAN+rVV10", "starting_structure": "a guess, made by putting other elements into another crystal's structure, and relaxing or resizing it with learned potentials"}, "values": {"filled_shells": {"Tc 4d": {"electrons_per_atom": 6.1, "centre_eV": -3.2, "lower_mark_eV": -5.5, "upper_mark_eV": -1.2}, "Te 5s": {"electrons_per_atom": 1.8, "centre_eV": -11.62, "lower_mark_eV": -12.5, "upper_mark_eV": -7.3}, "Te 5p": {"electrons_per_atom": 4.1, "centre_eV": -3.28, "lower_mark_eV": -5.6, "upper_mark_eV": -1.0}, "Cl 3p": {"electrons_per_atom": 5.5, "centre_eV": -3.2, "lower_mark_eV": -5.1, "upper_mark_eV": -1.2}}, "shares_within_0.3_eV_of_the_valence_band_top_percent": {"Te 5p": 59, "Tc 4d": 29, "Cl 3p": 8, "Te 5s": 1, "the rest": 2}, "shares_within_0.3_eV_of_the_conduction_band_bottom_percent": {"Tc 4d": 71, "Te 5p": 20, "Te 5s": 2, "Cl 3p": 2, "the rest": 4}, "shares_of_the_highest_filled_state_percent": {"Te 5p": 66, "Tc 4d": 23, "Cl 3p": 9, "the rest": 2}, "shares_of_the_lowest_empty_state_percent": {"Tc 4d": 71, "Te 5p": 22, "Te 5s": 2, "Cl 3p": 1, "the rest": 4}}, "ground_state": {"method": "r²SCAN+rVV10", "program": "our DFT code", "energy_above_hull_meV_per_atom": 0, "magnetic_order": "none"}, "notes_on_the_results": {"notes": ["The remaining notes are on the crystal's structure and ground state.", "In r²SCAN+rVV10, a gap as narrow as this crystal's is often half the real one, or less."]}, "run_times": {"this_property": ["Our DFT code, r²SCAN+rVV10 single point with density of states (16 atoms, 100 k-points, 504-point k-mesh for the density of states): 2.1 min on 16 vCPUs (Intel Xeon)."]}}